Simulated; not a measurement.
{"material": "I4/mmm CaO₂(001) on F-43m ZnS(100)", "family": "junctions of semiconductors and insulators", "design": {"substrate": "ZnS", "film": "CaO2", "fit": 1}, "method": "One abrupt interface between two stoichiometric slabs in vacuum, at 0 K, with the film strained to the substrate. Indices are on the axes of each space group's standard setting. Each crystal was relaxed beforehand in r²SCAN+rVV10 in VASP. The learned potential PET-MAD ranked its faces and endings, and with D3 chose the arrangement, and but for magnetic metals and some other magnets set the film's thinning and inner displacements and each slab's far face, which DFT holds as they are. r²SCAN+rVV10 in our DFT code (PAW, 480 eV, dipole correction) relaxed up to 6 Å on each side of the interface, and the same atoms of each slab alone, for up to three pairs of endings. The values are those of the pair with the highest work of separation less the cost of its two cuts, which is the potential's less what the bare slabs gain in DFT. Band edges are those of the unstrained bulk crystals in HSE06, plus any spin–orbit shift, lined up by the atoms' potentials in each slab's middle, and followed to the interface along any field there. The spin–orbit shifts of ZnS are from r²SCAN in VASP.", "check_against_measurements": {"summary": "The valence offsets were compared with published measurements on 103 pairs, whatever face was measured, and the conduction offsets on 40, many of them derived from measured gaps. They were 0.91 and 0.93 eV off (root mean square). Half of the valence offsets were within 0.38 eV, but 19 missed by over 1 eV, and the worst by 3.9 eV. Sorted afterwards, those with a face that is said to be made neutral by a partly filled plane, or with a warning of a field, did no better than predicting no change, and those with a gap of over 6 eV were about 1.2 eV off. The work and the dipole are unchecked. About a fifth of the library was added after this comparison: most of its magnets, ordered alloys and semimetals, every crystal of over 24 atoms, and those with Pr, Nd or a noble gas.", "properties": {"valence offset": {"bar": "missed, with a mean error in a change of 0.92 eV, against a bar of 0.35 and 1.76 for predicting no change", "least_change_taken_as_resolved": "0.95 eV"}, "conduction offset": {"bar": "missed, with a mean error in a change of 0.70 eV, against a bar of 0.35 and 1.42 for predicting no change", "least_change_taken_as_resolved": "0.95 eV"}}}, "known_limit": "Our DFT code often warns that a k-mesh, which is shifted off Γ, lacks the crystal's symmetry. For 107 bulk crystals with that warning, the HSE06 gaps were within 0.1 eV of VASP's. Its effect on the slabs is untested.", "warnings": ["Nothing tests how far the two crystals would react in time, or whether this interface could be grown. Other faces, endings or oxygen contents can give very different values."], "caution": "Some of these results are doubtful; see the notes after them.", "substrate": {"formula": "ZnS", "space_group": "F-43m", "lattice_lengths_A": [5.37, 5.37, 5.37], "face": "(100)", "cells_in_the_ending": 2, "outer_planes_before_relaxing": "Zn, S₂ at 1.3 Å, Zn₂ at 2.7 Å", "on_the_relaxed_bare_face": "each element's outermost atom lies at a depth of 0.0 Å for Zn and 0.2 Å for S", "hse06_gap_eV": 3.4, "r2scan_rvv10_gap_without_spin_orbit_coupling_eV": 2.7, "spin_orbit_coupling_included": true, "bare_ionisation_energy_eV": 6.28, "bare_electron_affinity_eV": 2.88}, "film": {"formula": "CaO2", "space_group": "I4/mmm", "lattice_lengths_A": [3.273, 3.273, 6.634], "face": "(001)", "cells_in_the_ending": 1, "outer_planes_before_relaxing": "O, Ca at 0.8 Å, O at 1.5 Å", "on_the_relaxed_bare_face": "each element's outermost atom lies at a depth of 0.0 Å for O and 0.8 Å for Ca", "note": "The lattice lengths are the unstrained crystal's, and the bare levels the strained film's.", "hse06_gap_eV": 5.02, "r2scan_rvv10_gap_without_spin_orbit_coupling_eV": 3.51, "spin_orbit_coupling_included": false, "bare_ionisation_energy_eV": 6.56, "bare_electron_affinity_eV": 1.55}, "fit": "5 cells of CaO₂(001) on 4 of ZnS(100), with [2-10] along [01-1], in 57.7 Å² and 146 atoms; the film is strained by +3.8% and +3.8% in the plane and −3.2% along its normal", "values": {"valence_offset_eV": -1.37, "conduction_offset_eV": 0.24, "work_of_separation_J_per_m2": 0.61, "shortest_distance_across_A": 1.98, "interface_dipole_eV": -1.09, "alignment": "straddling (type I), with the lower conduction edge in ZnS and the higher valence edge in ZnS"}, "standard_errors": {}, "definitions": {"valence_offset_eV": "The film's valence edge less the substrate's.", "conduction_offset_eV": "The film's conduction edge less the substrate's.", "work_of_separation_J_per_m2": "The energy to part the interface into two relaxed slabs, with the film still strained.", "shortest_distance_across_A": "The shortest distance between an atom of the substrate and one of the film.", "interface_dipole_eV": "How far joining raises the film's levels against the substrate's, from where a common vacuum level puts them."}, "search": ["the learned potential PET-MAD, with D3's dispersion, relaxed 32 placings of 2 pairs of endings, and has a work of separation of 0.63 J/m² for this one", "ZnS(100) is made neutral by a partly filled outer plane, and ends, before relaxing and in 2 cells of its face, in Zn, S₂ at 1.3 Å, Zn₂ at 2.7 Å", "CaO₂ ends, before relaxing and in one cell of its face, in O, Ca at 0.8 Å, O at 1.5 Å"], "other_endings": null, "bonding": "shortest distance across 1.98 Å (O–Zn, the film's atom first); contacts within 1.17 times their covalent radii and 0.7 Å of both atoms' shortest: O–Zn 3.5 per nm² at 1.98–2.12 Å, Ca–S 5.2 per nm² at 2.80–3.11 Å", "structure": {"cell_A": [[0.0, 7.595, 0.0], [-7.595, 0.0, 0.0], [0.0, 0.0, 50.4]], "symbols": "Zn S S Zn Zn S S Zn Zn S S Zn Zn S S Zn Zn S S Zn Zn S S Zn Zn S S Zn Zn S S Zn Zn S S Zn Zn S S Zn Zn S S Zn Zn S S Zn Zn S S Zn Zn S S Zn O Ca O O Ca O O Ca O O Ca O O Ca O O Ca O O Ca O O Ca O O Ca O O Ca O O Ca O O Ca O O Ca O O Ca O O Ca O O Ca O O Ca O O Ca O O Ca O O Ca O O Ca O O Ca O O Ca O O Ca O O Ca O O Ca O O Ca O O Ca O O Ca O O Ca O", "substrate_atoms": 56, "positions_from_the_learned_potential_A": [[-5.7, 1.9, 7.0], [-0.21, 1.9, 7.2], [-7.39, 5.7, 7.2], [-0.0, 0.0, 8.59], [-0.0, 3.8, 8.59], [-5.7, 3.78, 9.94], [-1.9, 3.82, 9.94], [-5.7, 1.9, 11.3], [-1.9, 1.9, 11.28], [-0.0, 1.9, 12.62], [0.0, 5.7, 12.62], [-3.8, 3.8, 13.97], [0.0, 3.8, 13.97], [-5.7, 3.8, 15.31], [-1.9, 3.8, 15.31], [-5.7, 1.9, 16.65], [-1.9, 1.9, 16.65], [0.0, 1.9, 17.99], [0.0, 5.7, 17.99], [-3.8, 3.8, 19.34], [-7.58, 3.8, 19.35], [-5.69, 3.79, 20.69], [-1.9, 3.81, 20.67], [-1.86, 5.71, 22.01], [-2.02, 1.9, 21.99], [-0.11, 1.68, 23.34], [-7.48, 5.75, 23.3], [-0.38, 3.73, 24.09], [-1.9, 5.7, 7.0], [-4.01, 5.7, 7.2], [-3.59, 1.9, 7.2], [-3.8, 3.8, 8.59], [-3.8, 0.0, 8.59], [-1.9, 7.58, 9.94], [-5.7, 0.02, 9.94], [-1.9, 5.7, 11.3], [-5.7, 5.7, 11.28], [-3.8, 5.7, 12.62], [-3.8, 1.9, 12.62], [0.0, 0.0, 13.97], [-3.8, 0.0, 13.97], [-1.9, 0.0, 15.31], [-5.7, 0.0, 15.31], [-1.9, 5.7, 16.65], [-5.7, 5.7, 16.65], [-3.8, 5.7, 17.99], [-3.8, 1.9, 17.99], [-7.58, 7.59, 19.35], [-3.81, 7.59, 19.33], [-1.92, 7.59, 20.66], [-5.68, 7.59, 20.69], [-5.74, 1.89, 22.05], [-5.55, 5.68, 22.04], [-3.69, 5.62, 23.46], [-3.89, 2.15, 23.4], [-3.5, 0.12, 24.07], [-2.31, 2.44, 43.4], [-7.47, 1.79, 42.59], [-2.06, 2.63, 41.93], [-0.06, 1.73, 40.18], [-2.12, 2.57, 39.46], [-7.23, 1.89, 38.76], [-1.92, 2.66, 37.04], [-7.23, 1.89, 36.3], [-1.92, 2.65, 35.55], [-7.24, 1.9, 33.83], [-1.92, 2.65, 33.09], [-7.23, 1.89, 32.34], [-1.92, 2.66, 30.62], [-7.22, 1.98, 29.98], [-1.62, 2.95, 29.2], [-6.99, 2.34, 27.62], [-1.82, 2.47, 26.93], [-7.17, 1.94, 26.18], [-6.87, 3.96, 43.4], [-4.43, 3.31, 42.59], [-6.62, 4.15, 41.93], [-4.62, 3.25, 40.18], [-6.67, 4.09, 39.46], [-4.2, 3.41, 38.76], [-6.48, 4.17, 37.04], [-4.2, 3.41, 36.3], [-6.48, 4.17, 35.55], [-4.2, 3.41, 33.83], [-6.47, 4.17, 33.09], [-4.2, 3.41, 32.34], [-6.48, 4.17, 30.62], [-4.12, 3.53, 29.97], [-6.37, 4.63, 29.22], [-3.9, 3.8, 27.61], [-6.14, 4.37, 26.94], [-4.17, 3.26, 26.24], [-0.79, 6.99, 43.4], [-5.95, 6.35, 42.59], [-0.54, 7.19, 41.93], [-6.13, 6.29, 40.18], [-0.6, 7.13, 39.46], [-5.72, 6.45, 38.76], [-0.4, 7.21, 37.04], [-5.72, 6.45, 36.3], [-0.4, 7.21, 35.55], [-5.72, 6.45, 33.83], [-0.4, 7.21, 33.09], [-5.72, 6.45, 32.34], [-0.4, 7.21, 30.62], [-5.61, 6.65, 29.88], [-0.28, 7.49, 29.16], [-6.02, 6.74, 27.34], [-0.01, 7.24, 25.67], [-5.32, 6.55, 26.01], [-5.35, 0.92, 43.4], [-2.91, 0.28, 42.59], [-5.1, 1.11, 41.93], [-3.1, 0.22, 40.18], [-5.15, 1.05, 39.46], [-2.68, 0.37, 38.76], [-4.96, 1.14, 37.04], [-2.68, 0.37, 36.3], [-4.96, 1.13, 35.55], [-2.68, 0.38, 33.83], [-4.96, 1.13, 33.09], [-2.68, 0.37, 32.34], [-4.96, 1.14, 30.62], [-2.53, 0.42, 29.99], [-4.55, 1.32, 29.2], [-2.85, 0.37, 27.13], [-5.05, 1.23, 26.94], [-2.27, 0.27, 25.74], [-3.83, 5.48, 43.4], [-1.39, 4.83, 42.59], [-3.58, 5.67, 41.93], [-1.58, 4.77, 40.18], [-3.64, 5.61, 39.46], [-1.16, 4.93, 38.76], [-3.44, 5.69, 37.04], [-1.16, 4.93, 36.3], [-3.44, 5.69, 35.55], [-1.16, 4.93, 33.83], [-3.44, 5.69, 33.09], [-1.16, 4.93, 32.34], [-3.44, 5.69, 30.62], [-1.05, 5.08, 29.98], [-3.16, 5.97, 29.16], [-0.75, 5.15, 26.61], [-3.11, 5.66, 26.54], [-1.49, 4.3, 25.62]], "relaxed_positions_A": [[-5.7, 1.9, 7.0], [-0.21, 1.9, 7.2], [-7.39, 5.7, 7.2], [-0.0, 0.0, 8.59], [-0.0, 3.8, 8.59], [-5.7, 3.78, 9.94], [-1.9, 3.82, 9.94], [-5.7, 1.9, 11.3], [-1.9, 1.9, 11.28], [0.0, 1.9, 12.62], [0.0, 5.7, 12.62], [-3.8, 3.8, 13.97], [0.0, 3.8, 13.97], [-5.7, 3.8, 15.31], [-1.9, 3.8, 15.31], [-5.7, 1.9, 16.65], [-1.9, 1.9, 16.65], [0.0, 1.9, 17.99], [0.0, 5.7, 17.99], [-3.81, 3.8, 19.34], [-7.59, 3.8, 19.34], [-5.7, 3.8, 20.69], [-1.9, 3.81, 20.67], [-1.87, 5.72, 22.01], [-2.01, 1.9, 22.0], [-0.11, 1.7, 23.37], [-7.5, 5.78, 23.31], [-0.42, 3.76, 24.08], [-1.9, 5.7, 7.0], [-4.01, 5.7, 7.2], [-3.59, 1.9, 7.2], [-3.8, 3.8, 8.59], [-3.8, 0.0, 8.59], [-1.9, 7.58, 9.94], [-5.7, 0.02, 9.94], [-1.9, 5.7, 11.3], [-5.7, 5.7, 11.28], [-3.8, 5.7, 12.62], [-3.8, 1.9, 12.62], [0.0, 0.0, 13.97], [-3.8, 0.0, 13.97], [-1.9, 0.0, 15.31], [-5.7, 0.0, 15.31], [-1.9, 5.7, 16.65], [-5.7, 5.7, 16.65], [-3.8, 5.7, 17.99], [-3.8, 1.9, 17.99], [-7.58, 7.59, 19.35], [-3.81, 7.6, 19.32], [-1.92, 7.6, 20.65], [-5.68, 7.6, 20.69], [-5.75, 1.9, 22.06], [-5.56, 5.7, 22.04], [-3.7, 5.62, 23.47], [-3.88, 2.16, 23.42], [-3.51, 0.12, 24.08], [-2.34, 2.42, 43.38], [-7.5, 1.78, 42.57], [-2.09, 2.61, 41.92], [-0.09, 1.72, 40.17], [-2.14, 2.55, 39.44], [-7.26, 1.87, 38.75], [-1.95, 2.64, 37.03], [-7.26, 1.87, 36.28], [-1.95, 2.63, 35.54], [-7.26, 1.88, 33.82], [-1.95, 2.63, 33.07], [-7.26, 1.87, 32.33], [-1.95, 2.64, 30.61], [-7.21, 1.95, 29.96], [-1.6, 2.9, 29.19], [-6.95, 2.32, 27.66], [-1.84, 2.44, 26.91], [-7.16, 1.95, 26.23], [-6.9, 3.94, 43.38], [-4.46, 3.29, 42.57], [-6.65, 4.13, 41.92], [-4.64, 3.23, 40.17], [-6.7, 4.07, 39.44], [-4.22, 3.39, 38.75], [-6.5, 4.16, 37.03], [-4.22, 3.39, 36.28], [-6.5, 4.15, 35.54], [-4.23, 3.4, 33.82], [-6.5, 4.15, 33.07], [-4.22, 3.39, 32.33], [-6.5, 4.16, 30.61], [-4.14, 3.52, 29.95], [-6.35, 4.62, 29.22], [-3.91, 3.8, 27.63], [-6.15, 4.33, 26.92], [-4.15, 3.23, 26.27], [-0.82, 6.98, 43.38], [-5.98, 6.33, 42.57], [-0.57, 7.17, 41.92], [-6.16, 6.27, 40.17], [-0.62, 7.11, 39.44], [-5.74, 6.43, 38.75], [-0.43, 7.19, 37.03], [-5.74, 6.43, 36.28], [-0.43, 7.19, 35.54], [-5.74, 6.43, 33.82], [-0.43, 7.19, 33.07], [-5.74, 6.43, 32.33], [-0.43, 7.19, 30.61], [-5.57, 6.64, 29.8], [-0.25, 7.44, 29.15], [-6.02, 6.72, 27.36], [-0.01, 7.23, 25.7], [-5.32, 6.53, 26.04], [-5.38, 0.9, 43.38], [-2.94, 0.26, 42.57], [-5.13, 1.09, 41.92], [-3.12, 0.2, 40.17], [-5.18, 1.03, 39.44], [-2.7, 0.36, 38.75], [-4.99, 1.12, 37.03], [-2.7, 0.36, 36.28], [-4.98, 1.12, 35.54], [-2.71, 0.36, 33.82], [-4.98, 1.12, 33.07], [-2.7, 0.36, 32.33], [-4.99, 1.12, 30.61], [-2.51, 0.42, 29.95], [-4.53, 1.29, 29.21], [-2.86, 0.35, 27.18], [-5.04, 1.2, 26.95], [-2.28, 0.28, 25.8], [-3.86, 5.46, 43.38], [-1.42, 4.81, 42.57], [-3.61, 5.65, 41.92], [-1.61, 4.75, 40.17], [-3.66, 5.59, 39.44], [-1.19, 4.91, 38.75], [-3.47, 5.67, 37.03], [-1.19, 4.91, 36.28], [-3.46, 5.67, 35.54], [-1.19, 4.91, 33.82], [-3.46, 5.67, 33.07], [-1.19, 4.91, 32.33], [-3.47, 5.67, 30.61], [-1.03, 5.06, 29.93], [-3.16, 5.96, 29.17], [-0.76, 5.15, 26.65], [-3.12, 5.65, 26.53], [-1.48, 4.29, 25.66]], "largest_force_eV_per_A": 0.016}, "notes_on_the_results": {"warnings": ["ZnS's bare levels, and so the dipole, are those of its partly filled plane, and may be far from a real surface's. So may the line-up, where the crystals hardly bond.", "In the slab of CaO₂, the elements' potentials have shifted from the bulk's by amounts that differ by 0.43 eV, and their mean places its edges.", "The comparison with measurements had no search of the whole zone, and took every spin–orbit shift from r²SCAN, so it doesn't test how the edges of CaO₂ are found here."], "why_null": "Values of other_endings that aren't known to be sound are left out."}, "run_times": ["structure search with the learned potential PET-MAD and D3 (146 atoms): 420 s on 16 vCPUs (AMD EPYC).", "r²SCAN+rVV10 potentials and edges of a bulk crystal in our DFT code, 2 runs (2 to 3 atoms): 4 s each on 16 vCPUs (AMD EPYC).", "HSE06 band edges of a bulk crystal in our DFT code, 2 runs (2 to 3 atoms): 6 to 9 s each on 16 vCPUs (AMD EPYC, Intel Xeon).", "r²SCAN+rVV10 relaxation of a slab in our DFT code, 5 runs (56 to 146 atoms): 30 to 875 s each on 16 vCPUs (AMD EPYC, Intel Xeon).", "r²SCAN+rVV10 single point of a slab in our DFT code, 5 runs (56 to 146 atoms): 42 to 601 s each on 16 vCPUs (AMD EPYC, Intel Xeon).", "HSE06 band edges of ZnS, at listed points and over the zone, in our DFT code (2 atoms): 8 s on 16 vCPUs (AMD EPYC).", "HSE06 band edges of CaO₂, at listed points and over the zone, in our DFT code (3 atoms): 11 s on 16 vCPUs (AMD EPYC)."]}